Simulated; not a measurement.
{"material": "I4/mmm Bi₂O₂Se(112) on Pmc2₁ AlInN₂(110) [wurtzite (10-10)]", "family": "junctions of semiconductors and insulators", "design": {"substrate": "AlInN2", "film": "Bi2O2Se", "fit": 1}, "method": "One abrupt interface between two stoichiometric slabs in vacuum, at 0 K, with the film strained to the substrate. Indices are on the axes of each space group's standard setting. Each crystal was relaxed beforehand in r²SCAN+rVV10 in VASP. The learned potential PET-MAD ranked its faces and endings, and with D3 chose the arrangement, and but for magnetic metals and some other magnets set the film's thinning and inner displacements and each slab's far face, which DFT holds as they are. r²SCAN+rVV10 in our DFT code (PAW, 480 eV, dipole correction) relaxed up to 6 Å on each side of the interface, and the same atoms of each slab alone, for up to three pairs of endings. The values are those of the pair with the highest work of separation less the cost of its two cuts, which is the potential's less what the bare slabs gain in DFT. Band edges are those of the unstrained bulk crystals in HSE06, plus any spin–orbit shift, lined up by the atoms' potentials in each slab's middle, and followed to the interface along any field there. The spin–orbit shifts of Bi₂O₂Se are HSE06's own, on that build. They're how far the whole zone's edges move, against the mean potential, when the coupling is turned on. The spin–orbit shifts of AlInN₂ are from r²SCAN in VASP.", "check_against_measurements": {"summary": "The valence offsets were compared with published measurements on 103 pairs, whatever face was measured, and the conduction offsets on 40, many of them derived from measured gaps. They were 0.91 and 0.93 eV off (root mean square). Half of the valence offsets were within 0.38 eV, but 19 missed by over 1 eV, and the worst by 3.9 eV. Sorted afterwards, those with a face that is said to be made neutral by a partly filled plane, or with a warning of a field, did no better than predicting no change, and those with a gap of over 6 eV were about 1.2 eV off. The work and the dipole are unchecked. About a fifth of the library was added after this comparison: most of its magnets, ordered alloys and semimetals, every crystal of over 24 atoms, and those with Pr, Nd or a noble gas.", "properties": {"valence offset": {"bar": "missed, with a mean error in a change of 0.92 eV, against a bar of 0.35 and 1.76 for predicting no change", "least_change_taken_as_resolved": "0.95 eV"}, "conduction offset": {"bar": "missed, with a mean error in a change of 0.70 eV, against a bar of 0.35 and 1.42 for predicting no change", "least_change_taken_as_resolved": "0.95 eV"}}}, "known_limit": "Our DFT code often warns that a k-mesh, which is shifted off Γ, lacks the crystal's symmetry. For 107 bulk crystals with that warning, the HSE06 gaps were within 0.1 eV of VASP's. Its effect on the slabs is untested.", "warnings": ["AlInN₂ is a small ordered cell, which stands for a crystal whose mixed atoms are usually disordered. Its gap and band edges may differ from a random one's by a few tenths of an eV.", "Nothing tests how far the two crystals would react in time, or whether this interface could be grown. Other faces, endings or oxygen contents can give very different values."], "caution": "Some of these results are doubtful; see the notes after them.", "substrate": {"formula": "AlInN2", "space_group": "Pmc2_1", "lattice_lengths_A": [3.288, 5.762, 5.368], "face": "(110)", "cells_in_the_ending": 1, "outer_planes_before_relaxing": "AlInN₂, AlInN₂ at 1.0 Å, AlInN₂ at 2.9 Å", "on_the_relaxed_bare_face": "each element's outermost atom lies at a depth of 0.0 Å for N, 0.0 Å for In and 0.3 Å for Al", "hse06_gap_eV": 2.51, "r2scan_rvv10_gap_without_spin_orbit_coupling_eV": 1.75, "spin_orbit_coupling_included": true, "bare_ionisation_energy_eV": 6.1, "bare_electron_affinity_eV": 3.59}, "film": {"formula": "Bi2O2Se", "space_group": "I4/mmm", "lattice_lengths_A": [3.884, 3.884, 12.224], "face": "(112)", "cells_in_the_ending": 1, "outer_planes_before_relaxing": "Bi, O₂Se at 0.7 Å, Bi at 1.5 Å, Bi at 2.5 Å", "on_the_relaxed_bare_face": "each element's outermost atom lies at a depth of 0.0 Å for Bi, 0.4 Å for Se and 0.4 Å for O", "note": "The lattice lengths are the unstrained crystal's, and the bare levels the strained film's.", "hse06_gap_eV": 0.86, "r2scan_rvv10_gap_without_spin_orbit_coupling_eV": 0.85, "spin_orbit_coupling_included": true, "bare_ionisation_energy_eV": 5.29, "bare_electron_affinity_eV": 4.43}, "fit": "1 cell of Bi₂O₂Se(112) on 1 of AlInN₂(110), with [1-10] along [001], in 35.6 Å² and 101 atoms; the film is strained by −1.0% and −2.3% in the plane and +1.6% along its normal", "values": {"valence_offset_eV": 0.33, "conduction_offset_eV": -1.32, "work_of_separation_J_per_m2": 1.95, "shortest_distance_across_A": 1.83, "interface_dipole_eV": -0.48, "alignment": "straddling (type I), with the lower conduction edge in Bi₂O₂Se and the higher valence edge in Bi₂O₂Se"}, "standard_errors": {}, "definitions": {"valence_offset_eV": "The film's valence edge less the substrate's.", "conduction_offset_eV": "The film's conduction edge less the substrate's.", "work_of_separation_J_per_m2": "The energy to part the interface into two relaxed slabs, with the film still strained.", "shortest_distance_across_A": "The shortest distance between an atom of the substrate and one of the film.", "interface_dipole_eV": "How far joining raises the film's levels against the substrate's, from where a common vacuum level puts them."}, "search": ["the learned potential PET-MAD, with D3's dispersion, relaxed 32 placings, and has a work of separation of 1.92 J/m² for this one", "AlInN₂ ends, before relaxing and in one cell of its face, in AlInN₂, AlInN₂ at 1.0 Å, AlInN₂ at 2.9 Å", "Bi₂O₂Se ends, before relaxing and in one cell of its face, in Bi, O₂Se at 0.7 Å, Bi at 1.5 Å, Bi at 2.5 Å", "AlInN₂'s indices are on its ordered cell's axes, and its (110) is the (10-10) face of its parent wurtzite"], "other_endings": [], "bonding": "shortest distance across 1.83 Å (O–Al, the film's atom first); contacts within 1.17 times their covalent radii and 0.7 Å of both atoms' shortest: O–Al 2.8 per nm² at 1.83 Å, Bi–N 2.8 per nm² at 2.19 Å, Se–In 2.8 per nm² at 2.63 Å", "structure": {"cell_A": [[5.368, 0.0, 0.0], [0.0, 6.634, 0.0], [0.0, 0.0, 56.0]], "symbols": "N In Al N N Al In N N In Al N N Al In N N In Al N N Al In N N In Al N N Al In N N In Al N N Al In N N In Al N N Al In N N In Al N N Al In N Bi O O Se Bi Bi O O Se Bi Bi O O Se Bi Bi O O Se Bi Bi O O Se Bi Bi O O Se Bi Bi O O Se Bi Bi O O Se Bi Bi O O Se Bi", "substrate_atoms": 56, "positions_from_the_learned_potential_A": [[4.82, 4.43, 7.46], [2.78, 4.37, 7.49], [2.8, 0.99, 7.76], [4.52, 0.83, 7.45], [1.85, 6.12, 8.19], [5.33, 6.02, 8.26], [5.32, 2.57, 8.25], [2.12, 2.56, 8.42], [4.87, 6.08, 10.18], [2.69, 5.98, 10.25], [2.7, 2.61, 10.29], [4.57, 2.47, 10.31], [1.89, 1.12, 11.08], [5.37, 1.01, 11.16], [5.35, 4.24, 11.18], [2.16, 4.17, 11.25], [4.87, 1.07, 13.02], [2.69, 1.0, 13.06], [2.7, 4.24, 13.1], [4.57, 4.1, 13.18], [1.89, 2.76, 13.94], [0.01, 2.63, 14.02], [0.0, 5.87, 14.06], [2.19, 5.8, 14.1], [4.87, 2.69, 15.87], [2.69, 2.63, 15.91], [2.7, 5.87, 15.96], [4.57, 5.73, 16.03], [1.89, 4.39, 16.8], [0.01, 4.26, 16.87], [0.0, 0.86, 16.92], [2.19, 0.8, 16.96], [4.87, 4.32, 18.73], [2.69, 4.26, 18.77], [2.7, 0.86, 18.81], [4.57, 0.73, 18.89], [1.89, 6.02, 19.65], [0.01, 5.89, 19.73], [0.0, 2.49, 19.77], [2.19, 2.43, 19.81], [4.86, 5.96, 21.59], [2.68, 5.93, 21.62], [2.7, 2.48, 21.65], [4.58, 2.37, 21.75], [1.9, 1.04, 22.56], [0.02, 0.89, 22.59], [5.36, 4.14, 22.63], [2.16, 4.06, 22.55], [4.86, 0.94, 24.44], [2.68, 0.89, 24.58], [2.66, 4.16, 24.33], [4.53, 4.0, 24.64], [1.84, 2.74, 25.34], [5.32, 2.48, 25.43], [0.05, 5.78, 25.49], [2.16, 5.64, 25.34], [2.49, 4.62, 48.55], [3.79, 6.32, 48.17], [1.19, 6.32, 48.17], [5.17, 3.17, 48.18], [2.5, 1.32, 47.53], [5.18, 5.78, 46.56], [1.17, 0.92, 45.73], [3.81, 0.92, 45.73], [2.5, 4.22, 45.79], [5.18, 2.59, 45.02], [2.49, 0.29, 43.97], [3.84, 2.01, 43.2], [1.15, 2.01, 43.2], [5.18, 5.33, 43.21], [2.5, 3.73, 42.42], [5.18, 1.4, 41.43], [1.15, 3.13, 40.66], [3.83, 3.13, 40.65], [2.49, 6.45, 40.66], [5.18, 4.84, 39.88], [2.49, 2.52, 38.88], [3.84, 4.24, 38.11], [1.15, 4.24, 38.11], [5.18, 0.93, 38.12], [2.5, 5.96, 37.33], [5.18, 3.63, 36.34], [1.15, 5.35, 35.57], [3.83, 5.36, 35.57], [2.49, 2.04, 35.57], [5.18, 0.44, 34.79], [2.49, 4.74, 33.79], [3.84, 6.47, 33.02], [1.15, 6.47, 33.02], [5.18, 3.16, 33.03], [2.56, 1.54, 32.18], [5.21, 5.78, 31.32], [1.18, 0.82, 30.48], [3.85, 0.92, 30.39], [2.41, 4.24, 30.57], [0.04, 2.48, 29.39], [2.53, 6.63, 28.82], [4.52, 2.33, 27.08], [1.73, 1.94, 28.16], [5.3, 5.45, 28.1], [2.71, 3.58, 27.17]], "relaxed_positions_A": [[4.82, 4.43, 7.46], [2.78, 4.37, 7.49], [2.8, 0.99, 7.76], [4.52, 0.83, 7.45], [1.85, 6.12, 8.19], [5.33, 6.02, 8.26], [5.32, 2.57, 8.25], [2.12, 2.56, 8.42], [4.87, 6.08, 10.18], [2.69, 5.98, 10.25], [2.7, 2.61, 10.29], [4.57, 2.47, 10.31], [1.89, 1.12, 11.08], [5.37, 1.01, 11.16], [5.35, 4.24, 11.18], [2.16, 4.17, 11.25], [4.87, 1.07, 13.02], [2.69, 1.0, 13.06], [2.7, 4.24, 13.1], [4.57, 4.1, 13.18], [1.89, 2.76, 13.94], [0.01, 2.63, 14.02], [0.0, 5.87, 14.06], [2.19, 5.8, 14.1], [4.87, 2.69, 15.87], [2.69, 2.63, 15.91], [2.7, 5.87, 15.96], [4.57, 5.73, 16.03], [1.89, 4.39, 16.8], [0.01, 4.26, 16.87], [0.0, 0.86, 16.92], [2.19, 0.8, 16.96], [4.87, 4.32, 18.73], [2.69, 4.26, 18.77], [2.7, 0.86, 18.81], [4.57, 0.73, 18.89], [1.89, 6.02, 19.65], [0.01, 5.89, 19.73], [0.0, 2.49, 19.77], [2.19, 2.43, 19.81], [4.87, 5.96, 21.59], [2.68, 5.94, 21.63], [2.7, 2.48, 21.65], [4.58, 2.37, 21.75], [1.9, 1.05, 22.55], [0.02, 0.89, 22.59], [5.36, 4.14, 22.64], [2.16, 4.06, 22.55], [4.86, 0.94, 24.44], [2.68, 0.91, 24.58], [2.66, 4.17, 24.34], [4.52, 4.0, 24.64], [1.83, 2.76, 25.35], [5.32, 2.48, 25.44], [0.04, 5.78, 25.51], [2.15, 5.65, 25.32], [2.49, 4.62, 48.59], [3.79, 6.32, 48.21], [1.19, 6.32, 48.21], [5.17, 3.17, 48.22], [2.49, 1.33, 47.57], [5.17, 5.78, 46.6], [1.17, 0.92, 45.77], [3.81, 0.92, 45.77], [2.49, 4.23, 45.83], [5.18, 2.59, 45.06], [2.49, 0.29, 44.01], [3.83, 2.01, 43.24], [1.14, 2.01, 43.24], [5.17, 5.34, 43.24], [2.49, 3.73, 42.46], [5.17, 1.4, 41.47], [1.15, 3.13, 40.69], [3.83, 3.13, 40.69], [2.49, 6.45, 40.7], [5.17, 4.85, 39.91], [2.49, 2.52, 38.92], [3.83, 4.24, 38.15], [1.14, 4.24, 38.15], [5.17, 0.93, 38.15], [2.49, 5.96, 37.37], [5.17, 3.63, 36.38], [1.15, 5.36, 35.6], [3.83, 5.36, 35.6], [2.49, 2.05, 35.61], [5.17, 0.44, 34.83], [2.49, 4.75, 33.83], [3.83, 6.47, 33.06], [1.14, 6.47, 33.06], [5.17, 3.16, 33.07], [2.56, 1.53, 32.21], [5.21, 5.78, 31.37], [1.18, 0.82, 30.51], [3.85, 0.91, 30.44], [2.41, 4.24, 30.59], [0.06, 2.48, 29.42], [2.53, 6.63, 28.85], [4.51, 2.33, 27.07], [1.72, 1.94, 28.18], [5.29, 5.47, 28.11], [2.72, 3.57, 27.18]], "largest_force_eV_per_A": 0.073}, "notes_on_the_results": {"warnings": ["The slab of Bi₂O₂Se carries a field, by which its levels are put 0.13 eV lower at the interface than in its middle. The values are less sure for that.", "The comparison with measurements had no search of the whole zone, and took every spin–orbit shift from r²SCAN, so it doesn't test how the edges of Bi₂O₂Se are found here."]}, "run_times": ["structure search with the learned potential PET-MAD and D3 (101 atoms): 236 s on 16 vCPUs (Intel Xeon).", "r²SCAN+rVV10 potentials and edges of a bulk crystal in our DFT code, 2 runs (5 to 8 atoms): 5 s each on 16 vCPUs (AMD EPYC).", "HSE06 band edges of a bulk crystal in our DFT code, 2 runs (5 to 8 atoms): 6 to 9 s each on 16 vCPUs (AMD EPYC).", "r²SCAN+rVV10 relaxation of a slab in our DFT code, 3 runs (45 to 101 atoms): 62 to 291 s each on 16 vCPUs (Intel Xeon).", "r²SCAN+rVV10 single point of a slab in our DFT code, 3 runs (45 to 101 atoms): 33 to 145 s each on 16 vCPUs (Intel Xeon).", "HSE06 band edges of AlInN₂, at listed points and over the zone, in our DFT code (8 atoms): 13 s on 16 vCPUs (Intel Xeon).", "HSE06 band edges of Bi₂O₂Se, at listed points and over the zone, in our DFT code (5 atoms): 14 s on 16 vCPUs (AMD EPYC).", "HSE06 band edges of Bi₂O₂Se over the zone, without and with spin–orbit coupling, each started from r²SCAN, in our DFT code (5 atoms): 34 s on 16 vCPUs (Intel Xeon)."]}